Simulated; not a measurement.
{"material": "P6₄22 TaSi₂(10-10) on Fd-3m Mg₂GeO₄(110)", "family": "metals on semiconductors and insulators", "design": {"substrate": "Mg2GeO4", "film": "TaSi2", "fit": 1}, "method": "One abrupt interface between two stoichiometric slabs in vacuum, at 0 K, with the film strained to the substrate. Indices are on the axes of each space group's standard setting. Each crystal was relaxed beforehand in r²SCAN+rVV10 in VASP. The learned potential PET-MAD ranked its faces and endings, and with D3 chose the arrangement, and but for magnetic metals and some other magnets set the film's thinning and inner displacements and each slab's far face, which DFT holds as they are. r²SCAN+rVV10 in our DFT code (PAW, 480 eV, dipole correction) relaxed up to 6 Å on each side of the interface, and the same atoms of each slab alone, for up to three pairs of endings. The values are those of the pair with the highest work of separation less the cost of its two cuts, which is the potential's less what the bare slabs gain in DFT. Band edges are those of the unstrained bulk crystals in HSE06, plus any spin–orbit shift from r²SCAN in VASP, lined up by the atoms' potentials in each slab's middle, and followed to the interface along any field there.", "check_against_measurements": {"summary": "The barriers were compared with published measurements on 249 pairs, whatever face was measured and with a pair's two barriers related by its measured gap, and were 0.45 eV off for electrons and 0.53 for holes (root mean square), with the largest misses on wide gaps. Their differences between two substrates under one metal beat predicting none, though for electrons only narrowly without the gaps of over 5 eV, but those between two metals on one substrate didn't: they were 0.44 eV off against 0.38, though 70% of those measured at 0.2 eV or more had the right sign. The works were compared with those of 62 pairs, mostly from liquid drops on ceramics or glass and then raised by 28% (the median by which the solid metals' calculated surface energies exceed their liquids' measured surface tensions), and were 0.76 J/m² too high on average, most of all on nitrides, SiC and diamond, and their differences were worse than predicting none (1.04 against 0.54 J/m²). The dipole is unchecked. Where two metals' barriers were calculated to differ by 0.65 eV or more, the measured difference was typically a third of that, so a ranking of metals is the calculation's, and may not hold in real contacts. The 25 electron barriers that were calculated at 0.6 eV or less, with 1.5 eV or more for holes, were 0.5 eV too low on average. About a fifth of the library was added after this comparison: most of its magnets, ordered alloys and semimetals, every crystal of over 24 atoms, and those with Pr, Nd or a noble gas. Eleven electron barriers with those metals, seven of them Cr's, were then 0.77 eV off, or 0.43 without Cr on BN, which was 2.2 eV too low. Three more were stopped unfinished.", "properties": {"electron barrier": {"bar": "missed, with an error in a change of substrate of 0.63 eV, against a bar of 0.40 and 1.31 for predicting no change", "least_change_taken_as_resolved": "0.65 eV"}, "hole barrier": {"bar": "missed, with an error in a change of substrate of 0.80 eV, against a bar of 0.40 and 1.71 for predicting no change", "least_change_taken_as_resolved": "0.8 eV"}}, "failed": {"a barrier's change between two metals on one substrate": "an error of 0.44 eV, against a bar of 0.40 and 0.38 for predicting no change", "work of separation": "an error in a change of 1.04 J/m², against a bar of 0.45 and 0.54 for predicting no change"}}, "known_limit": "Against measurements of liquid metals on crystals with a gap, this method's works of separation did worse than predicting no change. They are those of ideal, clean faces, and can be many times the measured ones, above all on diamond, SiC and nitrides. Our DFT code often warns that a k-mesh, which is shifted off Γ, lacks the crystal's symmetry. For 107 bulk crystals with that warning, the HSE06 gaps were within 0.1 eV of VASP's. Its effect on the slabs is untested.", "warnings": ["Nothing tests how far the two crystals would react in time, or whether this interface could be grown. Other faces, endings or oxygen contents can give very different values."], "caution": "Some of these results are doubtful; see the notes after them.", "substrate": {"formula": "Mg2GeO4", "space_group": "Fd-3m", "lattice_lengths_A": [8.221, 8.221, 8.221], "face": "(110)", "cells_in_the_ending": 1, "outer_planes_before_relaxing": "MgO₂, Mg₂Ge₂O₄ at 1.5 Å, Mg₂O₄ at 2.9 Å (the cut goes through a plane of Mg₂O₄, and leaves it partly filled, with MgO₂)", "on_the_relaxed_bare_face": "each element's outermost atom lies at a depth of 0.0 Å for Mg, 0.0 Å for O and 1.4 Å for Ge", "hse06_gap_eV": 5.25, "r2scan_rvv10_gap_without_spin_orbit_coupling_eV": 4.12, "spin_orbit_coupling_included": true, "bare_ionisation_energy_eV": 8.78, "bare_electron_affinity_eV": 3.53}, "film": {"formula": "TaSi2", "space_group": "P6_422", "lattice_lengths_A": [4.767, 4.767, 6.553], "face": "(10-10)", "cells_in_the_ending": 1, "outer_planes_before_relaxing": "Ta, Si₂ at 0.7 Å, Si at 1.3 Å, Ta₂ at 2.1 Å", "on_the_relaxed_bare_face": "each element's outermost atom lies at a depth of 0.0 Å for Ta and 0.4 Å for Si", "note": "The lattice lengths are the unstrained crystal's, and the bare levels the strained film's.", "bare_work_function_eV": 3.8}, "fit": "3 cells of TaSi₂(10-10) on 2 of Mg₂GeO₄(110), with [1-21-3] along [001], in 95.6 Å² and 277 atoms; the film is strained by +2.4% and −0.4% in the plane and −0.3% along its normal", "values": {"electron_barrier_eV": 1.13, "hole_barrier_eV": 4.12, "work_of_separation_J_per_m2": 2.42, "shortest_distance_across_A": 1.68, "interface_dipole_eV": -0.85}, "standard_errors": {}, "definitions": {"electron_barrier_eV": "The substrate's conduction edge less the Fermi level.", "hole_barrier_eV": "The Fermi level less the substrate's valence edge.", "work_of_separation_J_per_m2": "The energy to part the interface into two relaxed slabs, with the film still strained.", "shortest_distance_across_A": "The shortest distance between an atom of the substrate and one of the film.", "interface_dipole_eV": "How far joining raises the film's levels against the substrate's, from where a common vacuum level puts them."}, "search": ["the learned potential PET-MAD, with D3's dispersion, relaxed 32 placings of 4 pairs of endings, and has a work of separation of 2.57 J/m² for this one", "Mg₂GeO₄ ends, before relaxing and in one cell of its face, in MgO₂, Mg₂Ge₂O₄ at 1.5 Å, Mg₂O₄ at 2.9 Å (the cut goes through a plane of Mg₂O₄, and leaves it partly filled, with MgO₂)", "TaSi₂ ends, before relaxing and in one cell of its face, in Ta, Si₂ at 0.7 Å, Si at 1.3 Å, Ta₂ at 2.1 Å", "TaSi₂ is chiral, and the search may have laid it in either hand"], "other_endings": ["in the same DFT with TaSi₂ ending in Si₂, Si at 0.7 Å, Ta₂ at 1.4 Å, Si at 2.2 Å, which ranks 0.40 J/m² behind: electron barrier 1.07 eV, hole barrier 4.18 eV, dipole −0.15 eV and work of separation 2.01 J/m², with a bare work function of 4.45 eV for TaSi₂ and Si–O nearest across (its joined cell's furthest atom, of Si, moved 1.20 Å; less sure, for a rearranged joined cell)", "in the same DFT with Mg₂GeO₄ ending in another arrangement of the same planes, which ranks 0.59 J/m² behind: electron barrier 0.57 eV, hole barrier 4.68 eV, dipole +0.60 eV and work of separation 1.81 J/m², with a bare ionisation energy of 7.89 eV for Mg₂GeO₄ and Si–O nearest across (its joined cell's furthest atom, of Si, moved 1.18 Å; less sure, for a rearranged bare slab)"], "bonding": "shortest distance across 1.68 Å (Si–O, the film's atom first); contacts within 1.17 times their covalent radii and 0.7 Å of both atoms' shortest: Si–O 2.1 per nm² at 1.68–1.76 Å, Ta–O 3.1 per nm² at 1.89–2.24 Å, Ta–Ge 1.0 per nm² at 2.64 Å, Si–Mg 1.0 per nm² at 2.84 Å, Ta–Mg 1.0 per nm² at 3.34 Å", "structure": {"cell_A": [[0.0, 8.221, 0.0], [-11.626, 0.0, 0.0], [0.0, 0.0, 46.08]], "symbols": "O Mg O Mg Mg Ge Ge O O O O O O Mg Mg O O Mg Mg Ge Ge O O O O O O Mg Mg O O Mg Mg Ge Ge O O O O O O Mg Mg O O Mg Mg Ge Ge O O O O O O Mg Mg O O Mg Mg Ge Ge O O O O O O Mg Mg O O Mg Mg Ge Ge O O O O O O Mg Mg O O Mg Mg Ge Ge O O O O O Mg O O Mg O Mg Mg Ge Ge O O O O O O Mg Mg O O Mg Mg Ge Ge O O O O O O Mg Mg O O Mg Mg Ge Ge O O O O O O Mg Mg O O Mg Mg Ge Ge O O O O O O Mg Mg O O Mg Mg Ge Ge O O O O O O Mg Mg O O Mg Mg Ge Ge O O O O O O Mg Mg O O Mg Mg Ge Ge O O O O O Mg O Si Si Si Ta Ta Si Si Si Ta Si Si Si Ta Ta Si Si Si Ta Si Si Si Ta Ta Si Si Si Ta Si Si Si Ta Ta Si Si Si Ta Si Si Si Ta Ta Si Si Si Ta Si Si Si Ta Ta Si Si Si Ta Si Si Si Ta Ta Si Si Si Ta Si Si Si Ta Ta Si Si Si Ta Si Si Si Ta Ta Si Si Si Ta", "substrate_atoms": 196, "positions_from_the_learned_potential_A": [[-2.91, 1.04, 6.68], [-2.91, 7.4, 6.71], [-2.91, 5.51, 6.77], [-4.22, 5.01, 8.09], [-1.59, 5.01, 8.09], [-11.63, 8.01, 8.56], [-2.91, 2.06, 8.07], [-1.48, 3.07, 8.17], [-1.41, 7.19, 8.09], [-4.34, 3.07, 8.17], [-4.4, 7.19, 8.09], [-2.91, 5.16, 9.64], [-5.81, 5.19, 9.49], [-5.81, 3.1, 9.46], [-2.91, 7.17, 9.6], [-2.91, 0.98, 9.6], [-5.81, 1.07, 9.68], [-1.49, 1.07, 11.07], [-4.32, 1.07, 11.07], [-2.91, 4.1, 11.05], [-0.0, 6.11, 11.03], [-4.39, 7.19, 11.01], [-4.38, 3.1, 11.06], [-1.42, 7.2, 11.01], [-1.44, 3.1, 11.06], [-5.81, 1.03, 12.5], [-2.91, 1.03, 12.5], [-2.91, 7.19, 12.51], [-0.0, 3.08, 12.51], [-0.0, 5.14, 12.51], [-2.91, 5.14, 12.51], [-4.36, 5.14, 13.96], [-1.45, 5.14, 13.96], [-5.81, 0.0, 13.96], [-2.91, 2.06, 13.96], [-1.45, 3.08, 13.96], [-1.46, 7.19, 13.96], [-4.36, 3.08, 13.96], [-4.36, 7.19, 13.96], [-2.91, 5.14, 15.41], [-0.0, 5.14, 15.41], [-0.0, 3.08, 15.41], [-2.91, 7.19, 15.41], [-2.91, 1.03, 15.41], [-0.0, 1.03, 15.41], [-1.45, 1.03, 16.86], [-4.36, 1.03, 16.86], [-2.91, 4.11, 16.86], [-5.81, 6.17, 16.86], [-4.36, 7.2, 16.86], [-4.36, 3.08, 16.86], [-1.46, 7.2, 16.86], [-1.45, 3.08, 16.86], [-0.0, 1.03, 18.32], [-2.91, 1.03, 18.32], [-2.91, 7.19, 18.32], [-5.81, 3.08, 18.32], [-5.81, 5.14, 18.32], [-2.91, 5.14, 18.32], [-4.36, 5.14, 19.77], [-1.45, 5.14, 19.77], [-5.81, 0.0, 19.77], [-2.91, 2.06, 19.77], [-1.45, 3.08, 19.77], [-1.46, 7.19, 19.77], [-4.36, 3.08, 19.77], [-4.36, 7.19, 19.77], [-2.91, 5.14, 21.22], [-5.81, 5.14, 21.22], [-5.81, 3.08, 21.22], [-2.91, 7.19, 21.22], [-2.91, 1.03, 21.23], [-5.81, 1.03, 21.23], [-1.43, 1.03, 22.7], [-4.37, 1.03, 22.69], [-2.9, 4.07, 22.62], [-5.82, 6.17, 22.67], [-4.36, 7.19, 22.68], [-4.37, 3.08, 22.68], [-1.44, 7.19, 22.68], [-1.44, 3.07, 22.7], [-5.82, 1.0, 24.17], [-2.91, 1.04, 24.15], [-2.89, 7.22, 24.11], [-5.83, 3.04, 24.22], [-5.85, 5.14, 24.14], [-2.88, 5.15, 24.01], [-4.3, 5.11, 25.36], [-1.46, 5.15, 25.39], [-5.72, 0.11, 25.75], [-2.96, 2.17, 25.53], [-1.5, 3.13, 25.7], [-1.41, 7.19, 25.56], [-4.38, 3.17, 25.57], [-4.36, 7.11, 25.57], [-2.9, 5.32, 26.72], [-2.82, 7.3, 26.9], [-3.17, 1.08, 26.97], [-8.72, 1.04, 6.68], [-8.72, 7.4, 6.71], [-8.72, 5.51, 6.77], [-10.04, 5.01, 8.09], [-7.41, 5.01, 8.09], [-5.81, 8.01, 8.56], [-8.72, 2.06, 8.07], [-7.29, 3.07, 8.17], [-7.22, 7.19, 8.09], [-10.15, 3.07, 8.17], [-10.21, 7.19, 8.09], [-8.72, 5.16, 9.64], [-0.0, 5.19, 9.49], [-0.0, 3.1, 9.46], [-8.72, 7.17, 9.6], [-8.72, 0.98, 9.6], [-0.0, 1.07, 9.68], [-7.3, 1.07, 11.07], [-10.14, 1.07, 11.07], [-8.72, 4.1, 11.05], [-5.81, 6.11, 11.03], [-10.21, 7.19, 11.01], [-10.19, 3.1, 11.06], [-7.23, 7.2, 11.01], [-7.25, 3.1, 11.06], [0.0, 1.03, 12.5], [-8.72, 1.03, 12.5], [-8.72, 7.19, 12.51], [-5.81, 3.08, 12.51], [-5.81, 5.14, 12.51], [-8.72, 5.14, 12.51], [-10.17, 5.14, 13.96], [-7.27, 5.14, 13.96], [0.0, 0.0, 13.96], [-8.72, 2.06, 13.96], [-7.26, 3.08, 13.96], [-7.27, 7.19, 13.96], [-10.18, 3.08, 13.96], [-10.17, 7.19, 13.96], [-8.72, 5.14, 15.41], [-5.81, 5.14, 15.41], [-5.81, 3.08, 15.41], [-8.72, 7.19, 15.41], [-8.72, 1.03, 15.41], [-5.81, 1.03, 15.41], [-7.27, 1.03, 16.86], [-10.17, 1.03, 16.86], [-8.72, 4.11, 16.86], [0.0, 6.17, 16.86], [-10.17, 7.2, 16.86], [-10.18, 3.08, 16.86], [-7.27, 7.2, 16.86], [-7.26, 3.08, 16.86], [-5.81, 1.03, 18.32], [-8.72, 1.03, 18.32], [-8.72, 7.19, 18.32], [0.0, 3.08, 18.32], [0.0, 5.14, 18.32], [-8.72, 5.14, 18.32], [-10.17, 5.14, 19.77], [-7.27, 5.14, 19.77], [0.0, 0.0, 19.77], [-8.72, 2.06, 19.77], [-7.26, 3.08, 19.77], [-7.27, 7.19, 19.77], [-10.18, 3.08, 19.77], [-10.17, 7.19, 19.77], [-8.72, 5.14, 21.22], [0.0, 5.14, 21.22], [0.0, 3.08, 21.22], [-8.72, 7.19, 21.22], [-8.72, 1.03, 21.23], [0.0, 1.03, 21.23], [-7.25, 1.01, 22.67], [-10.19, 1.02, 22.67], [-8.72, 4.1, 22.65], [-11.62, 6.16, 22.69], [-10.18, 7.18, 22.66], [-10.17, 3.08, 22.73], [-7.28, 7.18, 22.71], [-7.27, 3.08, 22.69], [-11.61, 1.04, 24.15], [-8.71, 1.01, 24.07], [-8.77, 7.18, 24.11], [-0.01, 3.02, 24.29], [-11.59, 5.1, 24.15], [-8.75, 5.14, 24.11], [-10.14, 5.12, 25.6], [-7.33, 5.12, 25.5], [-11.62, 0.13, 25.77], [-8.72, 2.2, 25.38], [-7.29, 3.15, 25.57], [-7.17, 7.12, 25.81], [-10.18, 3.13, 25.76], [-10.23, 7.14, 25.56], [-8.69, 5.4, 27.0], [-8.87, 7.44, 26.89], [-8.85, 1.11, 26.76], [-3.89, 8.17, 39.4], [-0.68, 0.92, 39.39], [-2.28, 4.54, 38.97], [-1.92, 7.02, 38.28], [-2.65, 2.07, 38.28], [-0.35, 3.17, 37.63], [-0.75, 0.68, 36.85], [-3.82, 0.19, 36.85], [-10.04, 1.81, 36.23], [-2.01, 7.07, 35.59], [-2.56, 2.02, 35.59], [-0.35, 3.18, 34.97], [-3.9, 0.21, 34.22], [-0.67, 0.66, 34.22], [-10.03, 1.79, 33.49], [-2.66, 2.07, 32.85], [-1.9, 7.03, 32.8], [-0.35, 3.18, 32.21], [-3.92, 0.24, 31.48], [-0.63, 0.64, 31.52], [-2.29, 4.58, 31.02], [-1.96, 7.04, 30.09], [-2.57, 2.09, 30.22], [-0.34, 3.2, 29.31], [-0.62, 0.65, 28.86], [-3.94, 0.8, 28.49], [-10.02, 1.79, 28.23], [-7.77, 2.69, 39.4], [-4.56, 3.66, 39.39], [-6.16, 7.28, 38.97], [-5.8, 1.54, 38.28], [-6.53, 4.81, 38.28], [-4.22, 5.91, 37.63], [-4.62, 3.42, 36.85], [-7.7, 2.93, 36.85], [-2.29, 4.55, 36.23], [-5.89, 1.59, 35.59], [-6.43, 4.76, 35.59], [-4.22, 5.92, 34.97], [-7.78, 2.95, 34.22], [-4.55, 3.4, 34.22], [-2.29, 4.56, 33.52], [-6.52, 4.81, 32.83], [-5.8, 1.53, 32.82], [-4.22, 5.96, 32.19], [-7.83, 2.97, 31.54], [-4.5, 3.38, 31.56], [-6.17, 7.28, 30.92], [-5.86, 1.56, 30.13], [-6.45, 4.75, 30.17], [-4.3, 6.02, 29.43], [-4.47, 3.43, 28.95], [-7.85, 2.98, 28.92], [-2.32, 4.63, 28.37], [-0.02, 5.43, 39.4], [-8.43, 6.4, 39.39], [-10.04, 1.8, 38.97], [-9.67, 4.28, 38.28], [-10.4, 7.55, 38.28], [-8.1, 0.43, 37.63], [-8.5, 6.16, 36.85], [-11.58, 5.67, 36.85], [-6.16, 7.29, 36.23], [-9.76, 4.33, 35.59], [-10.31, 7.5, 35.59], [-8.1, 0.44, 34.97], [-0.02, 5.69, 34.22], [-8.42, 6.14, 34.22], [-6.16, 7.29, 33.48], [-10.41, 7.54, 32.81], [-9.66, 4.29, 32.84], [-8.11, 0.41, 32.18], [-0.06, 5.71, 31.49], [-8.38, 6.11, 31.5], [-10.04, 1.79, 30.94], [-9.75, 4.3, 30.19], [-10.35, 7.5, 30.09], [-8.11, 0.44, 29.45], [-8.22, 5.67, 28.59], [-0.01, 5.65, 28.68], [-6.11, 7.48, 28.27]], "relaxed_positions_A": [[-2.91, 1.04, 6.68], [-2.91, 7.4, 6.71], [-2.91, 5.51, 6.77], [-4.22, 5.01, 8.09], [-1.59, 5.01, 8.09], [-11.63, 8.01, 8.56], [-2.91, 2.06, 8.07], [-1.48, 3.07, 8.17], [-1.41, 7.19, 8.09], [-4.34, 3.07, 8.17], [-4.4, 7.19, 8.09], [-2.91, 5.16, 9.64], [-5.81, 5.19, 9.49], [-5.81, 3.1, 9.46], [-2.91, 7.17, 9.6], [-2.91, 0.98, 9.6], [-5.81, 1.07, 9.68], [-1.49, 1.07, 11.07], [-4.32, 1.07, 11.07], [-2.91, 4.1, 11.05], [-0.0, 6.11, 11.03], [-4.39, 7.19, 11.01], [-4.38, 3.1, 11.06], [-1.42, 7.2, 11.01], [-1.44, 3.1, 11.06], [-5.81, 1.03, 12.5], [-2.91, 1.03, 12.5], [-2.91, 7.19, 12.51], [0.0, 3.08, 12.51], [0.0, 5.14, 12.51], [-2.91, 5.14, 12.51], [-4.36, 5.14, 13.96], [-1.45, 5.14, 13.96], [-5.81, 0.0, 13.96], [-2.91, 2.06, 13.96], [-1.45, 3.08, 13.96], [-1.46, 7.19, 13.96], [-4.36, 3.08, 13.96], [-4.36, 7.19, 13.96], [-2.91, 5.14, 15.41], [0.0, 5.14, 15.41], [0.0, 3.08, 15.41], [-2.91, 7.19, 15.41], [-2.91, 1.03, 15.41], [0.0, 1.03, 15.41], [-1.45, 1.03, 16.86], [-4.36, 1.03, 16.86], [-2.91, 4.11, 16.86], [-5.81, 6.17, 16.86], [-4.36, 7.2, 16.86], [-4.36, 3.08, 16.86], [-1.46, 7.2, 16.86], [-1.45, 3.08, 16.86], [0.0, 1.03, 18.32], [-2.91, 1.03, 18.32], [-2.91, 7.19, 18.32], [-5.81, 3.08, 18.32], [-5.81, 5.14, 18.32], [-2.91, 5.14, 18.32], [-4.36, 5.14, 19.77], [-1.45, 5.14, 19.77], [-5.81, 0.0, 19.77], [-2.91, 2.06, 19.77], [-1.45, 3.08, 19.77], [-1.46, 7.19, 19.77], [-4.36, 3.08, 19.77], [-4.36, 7.19, 19.77], [-2.91, 5.14, 21.22], [-5.81, 5.14, 21.22], [-5.81, 3.08, 21.22], [-2.91, 7.19, 21.22], [-2.91, 1.03, 21.23], [-5.81, 1.03, 21.23], [-1.43, 1.03, 22.71], [-4.36, 1.03, 22.69], [-2.9, 4.07, 22.62], [-5.81, 6.17, 22.69], [-4.37, 7.19, 22.67], [-4.37, 3.08, 22.68], [-1.45, 7.19, 22.67], [-1.44, 3.07, 22.7], [-5.82, 0.99, 24.17], [-2.91, 1.05, 24.15], [-2.88, 7.22, 24.13], [-5.83, 3.05, 24.22], [-5.86, 5.16, 24.16], [-2.88, 5.16, 24.01], [-4.29, 5.13, 25.39], [-1.46, 5.14, 25.4], [-5.62, 0.18, 25.77], [-2.96, 2.16, 25.54], [-1.5, 3.12, 25.68], [-1.39, 7.19, 25.56], [-4.38, 3.16, 25.55], [-4.31, 7.14, 25.57], [-2.89, 5.31, 26.73], [-2.77, 7.29, 26.96], [-3.16, 1.07, 26.98], [-8.72, 1.04, 6.68], [-8.72, 7.4, 6.71], [-8.72, 5.51, 6.77], [-10.04, 5.01, 8.09], [-7.41, 5.01, 8.09], [-5.81, 8.01, 8.56], [-8.72, 2.06, 8.07], [-7.29, 3.07, 8.17], [-7.22, 7.19, 8.09], [-10.15, 3.07, 8.17], [-10.21, 7.19, 8.09], [-8.72, 5.16, 9.64], [-0.0, 5.19, 9.49], [-0.0, 3.1, 9.46], [-8.72, 7.17, 9.6], [-8.72, 0.98, 9.6], [-0.0, 1.07, 9.68], [-7.3, 1.07, 11.07], [-10.14, 1.07, 11.07], [-8.72, 4.1, 11.05], [-5.81, 6.11, 11.03], [-10.21, 7.19, 11.01], [-10.19, 3.1, 11.06], [-7.23, 7.2, 11.01], [-7.25, 3.1, 11.06], [0.0, 1.03, 12.5], [-8.72, 1.03, 12.5], [-8.72, 7.19, 12.51], [-5.81, 3.08, 12.51], [-5.81, 5.14, 12.51], [-8.72, 5.14, 12.51], [-10.17, 5.14, 13.96], [-7.27, 5.14, 13.96], [0.0, 0.0, 13.96], [-8.72, 2.06, 13.96], [-7.26, 3.08, 13.96], [-7.27, 7.19, 13.96], [-10.18, 3.08, 13.96], [-10.17, 7.19, 13.96], [-8.72, 5.14, 15.41], [-5.81, 5.14, 15.41], [-5.81, 3.08, 15.41], [-8.72, 7.19, 15.41], [-8.72, 1.03, 15.41], [-5.81, 1.03, 15.41], [-7.27, 1.03, 16.86], [-10.17, 1.03, 16.86], [-8.72, 4.11, 16.86], [0.0, 6.17, 16.86], [-10.17, 7.2, 16.86], [-10.18, 3.08, 16.86], [-7.27, 7.2, 16.86], [-7.26, 3.08, 16.86], [-5.81, 1.03, 18.32], [-8.72, 1.03, 18.32], [-8.72, 7.19, 18.32], [0.0, 3.08, 18.32], [0.0, 5.14, 18.32], [-8.72, 5.14, 18.32], [-10.17, 5.14, 19.77], [-7.27, 5.14, 19.77], [0.0, 0.0, 19.77], [-8.72, 2.06, 19.77], [-7.26, 3.08, 19.77], [-7.27, 7.19, 19.77], [-10.18, 3.08, 19.77], [-10.17, 7.19, 19.77], [-8.72, 5.14, 21.22], [0.0, 5.14, 21.22], [0.0, 3.08, 21.22], [-8.72, 7.19, 21.22], [-8.72, 1.03, 21.23], [0.0, 1.03, 21.23], [-7.25, 1.01, 22.68], [-10.19, 1.03, 22.67], [-8.72, 4.11, 22.67], [-11.64, 6.15, 22.69], [-10.19, 7.18, 22.64], [-10.16, 3.09, 22.73], [-7.28, 7.17, 22.73], [-7.27, 3.08, 22.69], [-11.6, 1.02, 24.15], [-8.7, 0.99, 24.07], [-8.83, 7.16, 24.08], [-0.01, 3.02, 24.29], [-11.58, 5.11, 24.15], [-8.73, 5.14, 24.14], [-10.15, 5.11, 25.65], [-7.33, 5.09, 25.59], [-11.6, 0.11, 25.77], [-8.71, 2.17, 25.4], [-7.29, 3.14, 25.57], [-6.99, 7.04, 26.17], [-10.17, 3.11, 25.74], [-10.18, 7.13, 25.56], [-8.71, 5.38, 27.08], [-8.88, 7.41, 26.97], [-8.83, 1.08, 26.76], [-3.91, 8.09, 39.51], [-0.7, 0.84, 39.5], [-2.3, 4.46, 39.08], [-1.94, 6.94, 38.39], [-2.67, 1.99, 38.39], [-0.36, 3.09, 37.74], [-0.76, 0.6, 36.96], [-3.84, 0.11, 36.96], [-10.05, 1.72, 36.34], [-2.03, 6.99, 35.7], [-2.58, 1.94, 35.7], [-0.36, 3.1, 35.08], [-3.92, 0.13, 34.33], [-0.69, 0.58, 34.33], [-10.05, 1.71, 33.58], [-2.65, 1.96, 32.92], [-1.94, 6.96, 32.9], [-0.35, 3.1, 32.24], [-3.98, 0.17, 31.53], [-0.62, 0.55, 31.59], [-2.31, 4.49, 31.06], [-2.0, 6.98, 30.19], [-2.57, 1.98, 30.27], [-0.37, 3.13, 29.3], [-0.56, 0.48, 28.91], [-4.06, 0.85, 28.47], [-10.06, 1.71, 28.23], [-7.78, 2.61, 39.51], [-4.57, 3.58, 39.5], [-6.18, 7.2, 39.08], [-5.82, 1.45, 38.39], [-6.54, 4.73, 38.39], [-4.24, 5.83, 37.74], [-4.64, 3.34, 36.96], [-7.72, 2.85, 36.96], [-2.3, 4.46, 36.34], [-5.91, 1.51, 35.7], [-6.45, 4.68, 35.7], [-4.24, 5.84, 35.08], [-7.79, 2.87, 34.33], [-4.56, 3.32, 34.33], [-2.3, 4.47, 33.59], [-6.54, 4.72, 32.92], [-5.81, 1.47, 32.9], [-4.24, 5.86, 32.24], [-7.88, 2.9, 31.64], [-4.48, 3.29, 31.63], [-6.17, 7.22, 30.92], [-5.91, 1.57, 30.22], [-6.46, 4.63, 30.24], [-4.32, 5.91, 29.45], [-4.44, 3.33, 28.98], [-7.98, 2.88, 29.06], [-2.34, 4.55, 28.37], [-0.03, 5.35, 39.51], [-8.45, 6.32, 39.5], [-10.05, 1.72, 39.08], [-9.69, 4.19, 38.39], [-10.42, 7.47, 38.39], [-8.12, 0.35, 37.74], [-8.51, 6.08, 36.96], [-11.59, 5.59, 36.96], [-6.18, 7.2, 36.34], [-9.78, 4.25, 35.7], [-10.33, 7.42, 35.7], [-8.11, 0.36, 35.08], [-0.04, 5.61, 34.33], [-8.44, 6.06, 34.33], [-6.18, 7.21, 33.57], [-10.42, 7.45, 32.89], [-9.7, 4.21, 32.95], [-8.12, 0.34, 32.21], [-0.12, 5.64, 31.59], [-8.37, 6.01, 31.6], [-10.07, 1.7, 30.96], [-9.83, 4.24, 30.31], [-10.31, 7.36, 30.2], [-8.1, 0.33, 29.45], [-8.27, 5.55, 28.7], [-0.09, 5.65, 28.7], [-6.09, 7.42, 28.18]], "largest_force_eV_per_A": 0.033}, "notes_on_the_results": {"warnings": ["Mg₂GeO₄'s bare levels, and so the dipole, are those of its partly filled plane, and may be far from a real surface's. So may the line-up, where the crystals hardly bond."]}, "run_times": ["structure search with the learned potential PET-MAD and D3 (277 atoms): 729 s on 16 vCPUs (Intel Xeon).", "r²SCAN+rVV10 potentials and edges of a bulk crystal in our DFT code (14 atoms): 4 s on 16 vCPUs (AMD EPYC).", "HSE06 band edges of a bulk crystal in our DFT code (14 atoms): 12 s on 16 vCPUs (AMD EPYC).", "r²SCAN+rVV10 relaxation of a slab in our DFT code, 7 runs (81 to 277 atoms): 94 to 2,311 s each on 16 vCPUs (AMD EPYC, Intel Xeon).", "r²SCAN+rVV10 single point of a slab in our DFT code, 3 runs (277 atoms): 298 to 441 s each on 60 vCPUs (AMD EPYC, Intel Xeon).", "r²SCAN+rVV10 single point of a slab in our DFT code, 4 runs (81 to 196 atoms): 73 to 628 s each on 16 vCPUs (Intel Xeon)."]}